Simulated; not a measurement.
{"formula": "Y2PtAg", "space_group": "P2_1/m", "property": "electric field gradients and quadrupole couplings", "method": {"name": "r²SCAN", "program": "dft", "known_error": "These runs use's own PAW data, which differ from the ground state's."}, "notes": ["The gradients are for atoms at rest. Vzz is the tensor's principal value of largest size. A site's number counts its element's sites in the structure's order.", "Spin–orbit coupling is left out, which can move the gradients at and beside Pt. In our tests it moved some heavy elements' by next to nothing, and Bi's in Bi₂Se₃ by over half.", "We haven't compared a gradient at Pt with measurement, so the known error doesn't cover it."], "caution": "Some of these results are doubtful; see the notes after them.", "structure": {"cell": {"a": 5.708, "b": 4.599, "c": 7.547, "beta": 110.23}, "sites": [["Y", "2e", 0.2137, 0.25, 0.4359], ["Y", "2e", 0.2367, 0.25, 0.9247], ["Pt", "2e", 0.6619, 0.25, 0.2917], ["Ag", "2e", 0.6777, 0.25, 0.7906]], "relaxed_in": "r²SCAN", "starting_structure": "a guess, made by putting other elements into another crystal's structure, and relaxing or resizing it with learned potentials"}, "values": {"sites": {"Y1": {"Vzz_1e21_V_per_m2": 1.02, "asymmetry": 0.68}, "Y2": {"Vzz_1e21_V_per_m2": 1.91, "asymmetry": 0.59}, "Pt": {"Vzz_1e21_V_per_m2": -14.3, "asymmetry": 0.7, "Vzz_axis": "along b"}, "Ag": {"Vzz_1e21_V_per_m2": -6.4, "asymmetry": 0.89}}}, "ground_state": {"method": "r²SCAN", "program": "dft", "energy_above_hull_meV_per_atom": 0, "magnetic_order": "none"}, "notes_on_the_results": {"notes": ["By Löwdin's projections in the DFT code, Pt's d orbitals hold 9.06 electrons, and dxy + dx²−y² − (dxz + dyz)/2 − dz² is +0.02, with z along the axis of Vzz. These counts move charge from anions to cations, so they compare only between sites with like neighbours, and to about 0.03 electron. A positive imbalance makes Vzz more positive, but uneven p orbitals, which aren't counted, often outweigh it.", "The gradient at Pt is what is left of large parts that cancel.", "At Y1, Y2 and Ag, a coarser mesh of k-points may change the gradient by up to a quarter, or by 0.04 × 10²¹ V/m² where it is small.", "Where the asymmetry is near 1, Vzz's sign and axis say little.", "The remaining notes are on the crystal's structure and ground state.", "Learned potentials relaxed some other structures of this formula and put them higher, and DFT didn't calculate them, so one may still be lower."]}, "run_times": {"this_property": ["r²SCAN single point with electric field gradients (8 atoms, 2,112 k-points): 1.7 min on 16 vCPUs (Intel Xeon).", "r²SCAN single point with electric field gradients on a coarser k-mesh as a check (8 atoms, 972 k-points): 2.2 min on 4 vCPUs (Intel Xeon).", "r²SCAN single point (8 atoms, 490 k-points): 14 s on 16 vCPUs (AMD EPYC).", "Together these used 40 vCPU-minutes."]}}